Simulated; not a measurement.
{"formula": "CeGd3S4", "space_group": "C2/m", "property": "magnetic ground state among collinear orders", "method": {"name": "r²SCAN", "program": "dft", "known_error": "On compounds of Ce, Yb and the actinides in our tests, it told rightly whether a magnet has a net moment or is an antiferromagnet in 29 of 41, and gave moments to 30 of 43 that have no magnetic order. Its competing phases and elements may have used any of our builds. Put on one zero, their energies agreed within 0.13 meV per atom in nine of ten, but about one magnetic run in fifty ended in another state."}, "notes": ["The moments are spins alone, and a site's is that within a sphere whose radius is about 0.4 of its atom's shortest bond.", "A label such as Gd1 counts that element's sites, in the structure's order.", "r²SCAN leaves the 4f electron of trivalent Ce at the Fermi level, which can make an insulator a metal. A partly filled 4f shell has several states in r²SCAN, and a calculation can end in one that is up to 0.1 eV per atom above the lowest.", "r²SCAN can give a metal moments that are too large, or that the real one lacks, and can choose the wrong order.", "The moment on Ce is the spin alone, without the orbital moment, which opposes the spin and is usually larger."], "caution": "Some of these results are doubtful; see the notes after them.", "values": {"magnetic_order": "ferrimagnetic", "kind_of_order_is_decided_in_this_method": false, "net_moment_μB_per_formula_unit": 5.91, "magnetisation_T": 0.38, "site_moments_μB": {"Ce": -1.01, "Gd1": -7.06, "Gd2": 7.02}, "spin_polarisation_at_fermi_level_percent": -10, "list_of_orders": [{"order": "spins opposed in half of the Ce–Gd2 pairs at 3.96 Å, 3/4 of the Gd2–Gd2 pairs at 3.97 Å, all of the Gd1–Gd2 pairs at 5.61 Å, all at 5.63 Å and all of the Ce–Gd2 pairs at 5.65 Å", "energy_meV_per_magnetic_atom": -40}, {"order": "spins opposed in half of the Ce–Gd2 pairs at 3.96 Å, 3/4 of the Gd2–Gd2 pairs at 3.97 Å, all of the Gd1–Gd2 pairs at 5.61 Å, all at 5.63 Å and none of the Ce–Gd2 pairs at 5.65 Å", "energy_meV_per_magnetic_atom": -36}, {"order": "the ground state's order (spins opposed in all of the Ce–Gd2 pairs at 3.96 Å, none of the Gd2–Gd2 pairs at 3.97 Å, all of the Gd1–Gd2 pairs at 5.61 Å, all at 5.63 Å and all of the Ce–Gd2 pairs at 5.65 Å)", "energy_meV_per_magnetic_atom": -30}, {"order": "Ce opposed to Gd (spins opposed in all of the Ce–Gd2 pairs at 3.96 Å, none of the Gd2–Gd2 pairs at 3.97 Å, none of the Gd1–Gd2 pairs at 5.61 Å, none at 5.63 Å and all of the Ce–Gd2 pairs at 5.65 Å)", "energy_meV_per_magnetic_atom": -21}, {"order": "parallel spins", "energy_meV_per_magnetic_atom": 0}]}, "structure": {"cell": {"a": 13.279, "b": 3.98, "c": 6.901, "beta": 100.03}, "sites": [["Ce", "2a", 0, 0, 0], ["Gd", "2d", 0, 0.5, 0.5], ["Gd", "4i", 0.2515, 0, 0.7501], ["S", "4i", 0.1264, 0, 0.3821], ["S", "4i", 0.3703, 0, 0.13]], "relaxed_in": "r²SCAN", "starting_structure": "a guess, made by putting other elements into another crystal's structure, and relaxing or resizing it with learned potentials"}, "ground_state": {"method": "r²SCAN", "program": "dft", "energy_above_hull_meV_per_atom": 2}, "notes_on_the_results": {"notes": ["By their coarse meshes of k-points, the list's energies can be several meV off.", "The polarisation is averaged over about 0.1 eV, and is negative since it favours the minority spin.", "The magnetic order is undecided, since the lowest states are too close to rank with confidence. One of them has opposed spins and no net moment, and the values are for another. Spins are opposed in all of the Ce–Gd2 pairs at 3.98 Å and in none of the Gd1–Gd1 pairs at 3.98 Å. The pairs that S bridges at over 140° are Gd–S–Gd at 5.63 Å (177 to 178°), all opposed; and Ce–S–Gd at 5.65 Å (178 to 179°), all opposed.", "This is the lowest state found from 16 collinear starts. The list's distances and energies, per Ce or Gd atom, are from rougher runs with fewer k-points, on the structure to which parallel spins first relaxed. With the two compared states relaxed and with the full k-points, this state lies 31 meV per Ce or Gd atom below parallel spins. The order that is lowest in the list ends 2.2 meV per Ce or Gd atom above this one. The list leaves out further states, from −28 up.", "Parallel spins gain 13.3 meV per Ce or Gd atom by a distortion that changes the crystal's symmetry, to which an opposed order led, and the comparison allows for that. Much of that gain may come from another filling of the f orbitals, and not from the atoms' moves."]}}